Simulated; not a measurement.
{"material": "Pm-3m TmAu(110) on Pnma Sr₃GeO(100)", "family": "metals on semiconductors and insulators", "design": {"substrate": "Sr3GeO", "film": "TmAu", "fit": 1}, "method": "One abrupt interface between two stoichiometric slabs in vacuum, at 0 K, with the film strained to the substrate. Indices are on the axes of each space group's standard setting. Each crystal was relaxed beforehand in r²SCAN+rVV10 in VASP. The learned potential PET-MAD ranked its faces and endings, and with D3 chose the arrangement, and but for magnetic metals and some other magnets set the film's thinning and inner displacements and each slab's far face, which DFT holds as they are. r²SCAN+rVV10 in our DFT code (PAW, 480 eV, dipole correction) relaxed up to 6 Å on each side of the interface, and the same atoms of each slab alone, for up to three pairs of endings. The values are those of the pair with the highest work of separation less the cost of its two cuts, which is the potential's less what the bare slabs gain in DFT. Band edges are those of the unstrained bulk crystals in HSE06, plus any spin–orbit shift from r²SCAN in VASP, lined up by the atoms' potentials in each slab's middle, and followed to the interface along any field there.", "check_against_measurements": {"summary": "The barriers were compared with published measurements on 249 pairs, whatever face was measured and with a pair's two barriers related by its measured gap, and were 0.45 eV off for electrons and 0.53 for holes (root mean square), with the largest misses on wide gaps. Their differences between two substrates under one metal beat predicting none, though for electrons only narrowly without the gaps of over 5 eV, but those between two metals on one substrate didn't: they were 0.44 eV off against 0.38, though 70% of those measured at 0.2 eV or more had the right sign. The works were compared with those of 62 pairs, mostly from liquid drops on ceramics or glass and then raised by 28% (the median by which the solid metals' calculated surface energies exceed their liquids' measured surface tensions), and were 0.76 J/m² too high on average, most of all on nitrides, SiC and diamond, and their differences were worse than predicting none (1.04 against 0.54 J/m²). The dipole is unchecked. Where two metals' barriers were calculated to differ by 0.65 eV or more, the measured difference was typically a third of that, so a ranking of metals is the calculation's, and may not hold in real contacts. The 25 electron barriers that were calculated at 0.6 eV or less, with 1.5 eV or more for holes, were 0.5 eV too low on average. About a fifth of the library was added after this comparison: most of its magnets, ordered alloys and semimetals, every crystal of over 24 atoms, and those with Pr, Nd or a noble gas. Eleven electron barriers with those metals, seven of them Cr's, were then 0.77 eV off, or 0.43 without Cr on BN, which was 2.2 eV too low. Three more were stopped unfinished.", "properties": {"electron barrier": {"bar": "missed, with an error in a change of substrate of 0.63 eV, against a bar of 0.40 and 1.31 for predicting no change", "least_change_taken_as_resolved": "0.65 eV"}, "hole barrier": {"bar": "missed, with an error in a change of substrate of 0.80 eV, against a bar of 0.40 and 1.71 for predicting no change", "least_change_taken_as_resolved": "0.8 eV"}}, "failed": {"a barrier's change between two metals on one substrate": "an error of 0.44 eV, against a bar of 0.40 and 0.38 for predicting no change", "work of separation": "an error in a change of 1.04 J/m², against a bar of 0.45 and 0.54 for predicting no change"}}, "known_limit": "Against measurements of liquid metals on crystals with a gap, this method's works of separation did worse than predicting no change. They are those of ideal, clean faces, and can be many times the measured ones, above all on diamond, SiC and nitrides. Where our DFT code holds a lanthanide's 4f shell in the core, it uses pslibrary's PAW files with an added f projector. That projector was set by agreement with VASP, so a repeat in VASP isn't wholly independent.", "warnings": ["The 4f electrons of Tm are held in the core, as for a trivalent atom, by pslibrary's PAW files with an added f projector that was set by agreement with VASP.", "Nothing tests how far the two crystals would react in time, or whether this interface could be grown. Other faces, endings or oxygen contents can give very different values."], "caution": "Some of these results are doubtful; see the notes after them.", "substrate": {"formula": "Sr3GeO", "space_group": "Pnma", "lattice_lengths_A": [7.117, 10.069, 7.128], "face": "(100)", "cells_in_the_ending": 1, "outer_planes_before_relaxing": "Sr₂, Sr₂Ge₂O₂ at 1.6 Å", "on_the_relaxed_bare_face": "each element's outermost atom lies at a depth of 0.0 Å for Sr, 1.3 Å for O and 1.5 Å for Ge", "hse06_gap_eV": 0.66, "r2scan_rvv10_gap_without_spin_orbit_coupling_eV": 0.51, "spin_orbit_coupling_included": true, "bare_ionisation_energy_eV": 1.99, "bare_electron_affinity_eV": 1.33}, "film": {"formula": "TmAu", "space_group": "Pm-3m", "lattice_lengths_A": [3.51, 3.51, 3.51], "face": "(110)", "cells_in_the_ending": 1, "outer_planes_before_relaxing": "TmAu, TmAu at 2.5 Å", "on_the_relaxed_bare_face": "each element's outermost atom lies at a depth of 0.0 Å for Tm and 0.2 Å for Au", "note": "The lattice lengths are the unstrained crystal's, and the bare levels the strained film's.", "bare_work_function_eV": 3.53}, "fit": "4 cells of TmAu(110) on 1 of Sr₃GeO(100), with [001] along [001], in 71.8 Å² and 110 atoms; the film is strained by +1.6% and +1.4% in the plane and −1.4% along its normal", "values": {"electron_barrier_eV": 0.72, "hole_barrier_eV": -0.07, "work_of_separation_J_per_m2": 1.08, "shortest_distance_across_A": 3.02, "interface_dipole_eV": 1.47}, "standard_errors": {"electron_barrier_eV": 0.2, "hole_barrier_eV": 0.2, "interface_dipole_eV": 0.2}, "definitions": {"electron_barrier_eV": "The substrate's conduction edge less the Fermi level.", "hole_barrier_eV": "The Fermi level less the substrate's valence edge.", "work_of_separation_J_per_m2": "The energy to part the interface into two relaxed slabs, with the film still strained.", "shortest_distance_across_A": "The shortest distance between an atom of the substrate and one of the film.", "interface_dipole_eV": "How far joining raises the film's levels against the substrate's, from where a common vacuum level puts them.", "standard_errors": "Rough allowances for tied endings, a field in a slab, charge in r²SCAN's bands or a semimetal's gap on the k-mesh. They aren't statistical, and leave out the method's own error."}, "search": ["the learned potential PET-MAD, with D3's dispersion, relaxed 32 placings of 2 pairs of endings, and has a work of separation of 1.08 J/m² for this one", "Sr₃GeO ends, before relaxing and in one cell of its face, in Sr₂, Sr₂Ge₂O₂ at 1.6 Å", "TmAu ends, before relaxing and in one cell of its face, in TmAu, TmAu at 2.5 Å", "the potential has no spin, and was given Y in place of Tm"], "other_endings": ["in the same DFT with Sr₃GeO ending in Sr, Sr at 0.3 Å, Sr₂Ge₂O₂ at 2.0 Å (the cut goes through a plane of Sr₂, and leaves it partly filled, with Sr), which ranks 0.10 J/m² behind: electron barrier 0.75 eV, hole barrier −0.09 eV, dipole +1.48 eV and work of separation 1.03 J/m², with a bare ionisation energy of 1.95 eV for Sr₃GeO and Au–Sr nearest across (its joined cell's furthest atom, of Sr, moved 0.97 Å; less sure, for charge in r²SCAN's own bands and a negative barrier)"], "bonding": "shortest distance across 3.02 Å (Au–Sr, the film's atom first); contacts within 1.17 times their covalent radii and 0.7 Å of both atoms' shortest: Au–Sr 5.6 per nm² at 3.02–3.51 Å, Tm–Ge 1.4 per nm² at 3.07 Å, Tm–Sr 7.0 per nm² at 3.67–4.14 Å", "structure": {"cell_A": [[7.128, 0.0, 0.0], [0.0, 10.069, 0.0], [0.0, 0.0, 50.4]], "symbols": "Sr Sr Ge Sr O O Sr Ge Sr Sr Sr Sr Ge Sr O O Sr Ge Sr Sr Sr Sr Ge Sr O O Sr Ge Sr Sr Sr Sr Ge Sr O O Sr Ge Sr Sr Sr Sr Ge Sr O O Sr Ge Sr Sr Sr Sr Ge Sr O O Sr Ge Sr Sr Sr Sr Ge Sr O O Sr Ge Sr Sr Tm Au Tm Au Tm Au Tm Au Tm Au Tm Au Tm Au Tm Au Tm Au Tm Au Tm Au Tm Au Tm Au Tm Au Tm Au Tm Au Tm Au Tm Au Tm Au Tm Au", "substrate_atoms": 70, "positions_from_the_learned_potential_A": [[1.28, 0.06, 6.88], [1.28, 4.98, 6.88], [0.22, 7.55, 8.3], [3.94, 2.52, 7.95], [3.37, 0.06, 8.17], [3.37, 4.97, 8.17], [3.49, 7.55, 8.21], [0.11, 2.52, 8.4], [5.58, 9.89, 9.63], [5.58, 5.21, 9.63], [2.05, 0.26, 10.24], [2.05, 4.78, 10.24], [3.64, 7.55, 11.59], [6.74, 2.52, 11.72], [7.12, 0.01, 11.73], [7.12, 5.02, 11.73], [0.34, 7.55, 11.7], [3.58, 2.52, 11.9], [5.17, 9.77, 13.32], [5.17, 5.33, 13.32], [1.61, 0.29, 13.67], [1.61, 4.74, 13.67], [7.1, 7.55, 15.16], [3.97, 2.52, 15.23], [3.56, 0.0, 15.27], [3.56, 5.03, 15.27], [3.16, 7.55, 15.32], [0.03, 2.52, 15.39], [5.52, 9.77, 16.88], [5.52, 5.33, 16.88], [1.95, 0.29, 17.22], [1.95, 4.74, 17.22], [3.59, 7.55, 18.72], [6.72, 2.52, 18.79], [0.0, 0.0, 18.83], [0.0, 5.03, 18.83], [0.41, 7.55, 18.88], [3.54, 2.52, 18.95], [5.17, 9.77, 20.44], [5.17, 5.33, 20.44], [1.61, 0.29, 20.78], [1.61, 4.74, 20.78], [7.1, 7.55, 22.27], [3.97, 2.52, 22.35], [3.56, 0.0, 22.39], [3.56, 5.03, 22.39], [3.16, 7.55, 22.44], [0.03, 2.52, 22.51], [5.52, 9.77, 24.0], [5.52, 5.33, 24.0], [1.95, 0.29, 24.34], [1.95, 4.74, 24.34], [3.54, 7.55, 25.67], [6.77, 2.52, 25.94], [7.13, 0.01, 25.96], [7.12, 5.02, 25.96], [0.43, 7.55, 26.0], [3.52, 2.52, 26.08], [5.02, 9.75, 27.38], [5.01, 5.36, 27.37], [1.49, 0.21, 28.14], [1.48, 4.82, 28.13], [7.04, 7.55, 29.25], [3.66, 2.52, 29.49], [3.64, 10.01, 29.29], [3.64, 5.09, 29.29], [3.1, 7.55, 29.73], [7.07, 2.52, 29.86], [5.62, 9.91, 30.8], [5.62, 5.19, 30.8], [4.8, 7.55, 43.52], [6.58, 5.03, 43.25], [4.8, 5.02, 40.91], [6.58, 7.54, 41.06], [4.8, 7.55, 38.39], [6.58, 5.03, 38.39], [4.78, 5.02, 35.94], [6.75, 7.54, 35.82], [4.72, 7.55, 33.6], [6.57, 5.02, 33.68], [4.8, 2.51, 43.52], [6.58, 10.06, 43.25], [4.8, 10.06, 40.91], [6.58, 2.51, 41.06], [4.8, 2.51, 38.39], [6.58, 10.06, 38.39], [4.78, 0.0, 35.94], [6.68, 2.51, 35.73], [4.76, 2.51, 33.42], [6.56, 10.07, 33.68], [1.24, 7.55, 43.52], [3.01, 5.03, 43.25], [1.23, 5.02, 40.91], [3.01, 7.54, 41.06], [1.24, 7.55, 38.39], [3.02, 5.03, 38.39], [1.29, 4.97, 35.81], [2.82, 7.55, 35.81], [1.16, 7.55, 33.1], [3.04, 5.02, 33.35], [1.24, 2.51, 43.52], [3.01, 10.06, 43.25], [1.23, 10.06, 40.91], [3.01, 2.51, 41.06], [1.24, 2.51, 38.39], [3.02, 10.06, 38.39], [1.29, 0.04, 35.81], [2.98, 2.51, 35.78], [1.14, 2.5, 32.77], [3.04, 0.0, 33.35]], "relaxed_positions_A": [[1.28, 0.06, 6.88], [1.28, 4.98, 6.88], [0.22, 7.55, 8.3], [3.94, 2.52, 7.95], [3.37, 0.06, 8.17], [3.37, 4.97, 8.17], [3.49, 7.55, 8.21], [0.11, 2.52, 8.4], [5.58, 9.89, 9.63], [5.58, 5.21, 9.63], [2.05, 0.26, 10.24], [2.05, 4.78, 10.24], [3.64, 7.55, 11.59], [6.74, 2.52, 11.72], [7.12, 0.01, 11.73], [7.12, 5.02, 11.73], [0.34, 7.55, 11.7], [3.58, 2.52, 11.9], [5.17, 9.77, 13.32], [5.17, 5.33, 13.32], [1.61, 0.29, 13.67], [1.61, 4.74, 13.67], [7.1, 7.55, 15.16], [3.97, 2.52, 15.23], [3.56, 0.0, 15.27], [3.56, 5.03, 15.27], [3.16, 7.55, 15.32], [0.03, 2.52, 15.39], [5.52, 9.77, 16.88], [5.52, 5.33, 16.88], [1.95, 0.29, 17.22], [1.95, 4.74, 17.22], [3.59, 7.55, 18.72], [6.72, 2.52, 18.79], [0.0, 0.0, 18.83], [0.0, 5.03, 18.83], [0.41, 7.55, 18.88], [3.54, 2.52, 18.95], [5.17, 9.77, 20.44], [5.17, 5.33, 20.44], [1.61, 0.29, 20.78], [1.61, 4.74, 20.78], [7.1, 7.55, 22.27], [3.97, 2.52, 22.35], [3.56, 0.0, 22.39], [3.56, 5.03, 22.39], [3.16, 7.55, 22.44], [0.03, 2.52, 22.51], [5.52, 9.77, 24.0], [5.52, 5.33, 24.0], [1.95, 0.29, 24.34], [1.95, 4.74, 24.34], [3.53, 7.55, 25.72], [6.78, 2.52, 25.94], [7.12, 0.01, 25.97], [7.12, 5.03, 25.97], [0.39, 7.55, 25.99], [3.51, 2.52, 26.09], [4.99, 9.78, 27.38], [4.99, 5.32, 27.38], [1.47, 0.2, 28.16], [1.47, 4.84, 28.16], [6.98, 7.55, 29.36], [3.61, 2.52, 29.54], [3.63, 10.03, 29.29], [3.63, 5.07, 29.29], [3.12, 7.55, 29.72], [7.1, 2.51, 30.01], [5.57, 9.92, 30.81], [5.57, 5.18, 30.81], [4.85, 7.55, 43.24], [6.63, 5.03, 42.97], [4.85, 5.02, 40.63], [6.63, 7.54, 40.78], [4.85, 7.55, 38.11], [6.63, 5.03, 38.11], [4.82, 5.02, 35.78], [6.78, 7.54, 35.7], [4.8, 7.55, 33.51], [6.64, 5.02, 33.63], [4.85, 2.51, 43.24], [6.63, 10.06, 42.97], [4.85, 10.06, 40.63], [6.63, 2.51, 40.78], [4.85, 2.51, 38.11], [6.63, 10.07, 38.11], [4.82, 0.01, 35.78], [6.73, 2.51, 35.67], [4.83, 2.51, 33.39], [6.64, 10.07, 33.63], [1.29, 7.55, 43.24], [3.07, 5.03, 42.97], [1.29, 5.02, 40.63], [3.07, 7.54, 40.78], [1.29, 7.55, 38.11], [3.07, 5.03, 38.11], [1.34, 5.0, 35.7], [2.9, 7.55, 35.64], [1.25, 7.55, 33.12], [3.13, 5.01, 33.32], [1.29, 2.51, 43.24], [3.07, 10.06, 42.97], [1.29, 10.06, 40.63], [3.07, 2.51, 40.78], [1.29, 2.51, 38.11], [3.07, 10.07, 38.11], [1.34, 0.03, 35.7], [2.99, 2.51, 35.63], [1.21, 2.51, 32.82], [3.13, 0.02, 33.32]], "largest_force_eV_per_A": 0.025}, "notes_on_the_results": {"warnings": ["The Fermi level has reached r²SCAN's own valence band, whose carriers hold it back, so the barriers are less sure. The edges are read just behind the relaxed atoms.", "A negative barrier's size isn't reliable, since the edges were corrected after the charge had settled, and the k-mesh misses the band's extremum. It means that there is little or no barrier, and that the other is about the gap."]}, "run_times": ["structure search with the learned potential PET-MAD and D3 (110 atoms): 142 s on 16 vCPUs (Intel Xeon).", "r²SCAN+rVV10 potentials and edges of a bulk crystal in our DFT code (20 atoms): 9 s on 16 vCPUs (AMD EPYC).", "HSE06 band edges of a bulk crystal in our DFT code (20 atoms): 9 s on 60 vCPUs (AMD EPYC).", "r²SCAN+rVV10 relaxation of a slab in our DFT code, 5 runs (40 to 110 atoms): 74 to 645 s each on 16 vCPUs (AMD EPYC, Intel Xeon).", "r²SCAN+rVV10 single point of a slab in our DFT code, 2 runs (110 atoms): 363 to 499 s each on 60 vCPUs (AMD EPYC, Intel Xeon).", "r²SCAN+rVV10 single point of a slab in our DFT code, 3 runs (40 to 70 atoms): 122 to 252 s each on 16 vCPUs (Intel Xeon)."]}